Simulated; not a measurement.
{"series": "On α-AlF₃(11-20), one Al atom takes one PMe₃ after another", "what_changes": "their number", "about": "These values are gathered from the members' own records, and the series may have further members that aren't given here. A pair of members is compared in the methods that have both. The methods disagree on it if two put it in opposite orders, each by more than any stated margin, and it's otherwise too close to tell if one is within that margin. Signs are counted likewise. A percentage is null where the mean size is within the margin. Agreement between methods doesn't show that they're right.", "quantities": [{"quantity": "the energy to take up the last ligand, in eV", "methods_and_checks": ["A model of a step in thermal atomic layer etching. Materials and reagents are varied systematically, so this pair needn't be a known or workable etch. Each value is the energy of its equation's right side less the left, so a large positive one is a very unfavourable step. What isn't in square brackets is a gas. Each gas is the one written molecule, though some would condense or form dimers, as those of Al and Ga do strongly. Plane-wave PAW DFT, with no zero-point terms. Learned potentials proposed the structures, r²SCAN+rVV10 converged them, and any other method is a single point on those. RPBE has no dispersion term, so can put a state that dispersion binds, as it does a large adsorbed molecule, far too high. This sort of step hasn't been checked against measurements on surfaces. With two or more ligands on the atom, one search alone can miss a far lower form. "], "members": [{"member": "1", "note": "[surface] + PMe₃ → [Al with 1 PMe₃]. PMe₃ is trimethylphosphine.", "r²SCAN+rVV10": -1.8, "HSE06-D3(BJ)": -1.79, "rev-vdW-DF2": -1.57, "RPBE": -0.74, "ωB97M-V": -1.7}, {"member": "2", "note": "[Al with 1 PMe₃] + PMe₃ → [Al with 2 PMe₃]. PMe₃ is trimethylphosphine. By a learned potential, the surface with 2 PMe₃ on its Al atom is metastable by about 1.3 eV.", "r²SCAN+rVV10": -0.21, "HSE06-D3(BJ)": -0.14, "rev-vdW-DF2": 0.13, "RPBE": 1.76, "ωB97M-V": -0.15}], "agreement": {"margin": 0.03, "all methods but RPBE": {"on_each_member's_sign": {"agree": 1, "disagree": 1}, "on_each_pair's_order": {"agree": 1, "disagree": 0}}, "all methods": {"on_each_member's_sign": {"agree": 1, "disagree": 1}, "on_each_pair's_order": {"agree": 1, "disagree": 0}}, "HSE06-D3(BJ) against r²SCAN+rVV10": {"on_each_member's_sign": {"agree": 2, "disagree": 0}, "on_each_pair's_order": {"agree": 1, "disagree": 0}, "mean_difference": 0.04, "mean_absolute_difference_as_percent_of_the_mean_size": 4.0, "mean_absolute_difference_in_changes_between_members_as_percent_of_their_mean_size": 3.8}, "rev-vdW-DF2 against r²SCAN+rVV10": {"on_each_member's_sign": {"agree": 1, "disagree": 1}, "on_each_pair's_order": {"agree": 1, "disagree": 0}, "mean_difference": 0.285, "mean_absolute_difference_as_percent_of_the_mean_size": 28.4, "mean_absolute_difference_in_changes_between_members_as_percent_of_their_mean_size": 6.9}, "ωB97M-V against r²SCAN+rVV10": {"on_each_member's_sign": {"agree": 2, "disagree": 0}, "on_each_pair's_order": {"agree": 1, "disagree": 0}, "mean_difference": 0.08, "mean_absolute_difference_as_percent_of_the_mean_size": 8.0, "mean_absolute_difference_in_changes_between_members_as_percent_of_their_mean_size": 2.5}, "RPBE against r²SCAN+rVV10": {"on_each_member's_sign": {"agree": 1, "disagree": 1}, "on_each_pair's_order": {"agree": 1, "disagree": 0}, "mean_difference": 1.52, "mean_absolute_difference_as_percent_of_the_mean_size": 150.7, "mean_absolute_difference_in_changes_between_members_as_percent_of_their_mean_size": 57.2}}}, {"quantity": "the energy for the atom to leave with its ligands, in eV", "methods_and_checks": ["A model of a step in thermal atomic layer etching. Materials and reagents are varied systematically, so this pair needn't be a known or workable etch. Each value is the energy of its equation's right side less the left, so a large positive one is a very unfavourable step. What isn't in square brackets is a gas. Each gas is the one written molecule, though some would condense or form dimers, as those of Al and Ga do strongly. Plane-wave PAW DFT, with no zero-point terms. Learned potentials proposed the structures, r²SCAN+rVV10 converged them, and any other method is a single point on those. RPBE has no dispersion term, so can put a state that dispersion binds, as it does a large adsorbed molecule, far too high. This sort of step hasn't been checked against measurements on surfaces. With two or more ligands on the atom, one search alone can miss a far lower form. "], "members": [{"member": "1", "note": "[Al with 1 PMe₃] → [vacancy] + AlF₃(PMe₃). In r²SCAN+rVV10 the vacancy can heal by 0.9 eV.", "r²SCAN+rVV10": 4.4, "HSE06-D3(BJ)": 4.03, "rev-vdW-DF2": 3.58, "RPBE": 1.67, "ωB97M-V": 4.22}, {"member": "2", "note": "[Al with 2 PMe₃] → [vacancy] + AlF₃(PMe₃)₂. By a learned potential, the surface with 2 PMe₃ on its Al atom is metastable by about 1.3 eV. In r²SCAN+rVV10 the vacancy can heal by 0.9 eV.", "r²SCAN+rVV10": 3.96, "HSE06-D3(BJ)": 3.54, "rev-vdW-DF2": 2.89, "RPBE": -0.39, "ωB97M-V": 3.78}], "agreement": {"margin": 0.03, "all methods but RPBE": {"on_each_member's_sign": {"agree": 2, "disagree": 0}, "on_each_pair's_order": {"agree": 1, "disagree": 0}}, "all methods": {"on_each_member's_sign": {"agree": 1, "disagree": 1}, "on_each_pair's_order": {"agree": 1, "disagree": 0}}, "HSE06-D3(BJ) against r²SCAN+rVV10": {"on_each_member's_sign": {"agree": 2, "disagree": 0}, "on_each_pair's_order": {"agree": 1, "disagree": 0}, "mean_difference": -0.395, "mean_absolute_difference_as_percent_of_the_mean_size": 9.4, "mean_absolute_difference_in_changes_between_members_as_percent_of_their_mean_size": 11.4}, "rev-vdW-DF2 against r²SCAN+rVV10": {"on_each_member's_sign": {"agree": 2, "disagree": 0}, "on_each_pair's_order": {"agree": 1, "disagree": 0}, "mean_difference": -0.945, "mean_absolute_difference_as_percent_of_the_mean_size": 22.6, "mean_absolute_difference_in_changes_between_members_as_percent_of_their_mean_size": 56.8}, "ωB97M-V against r²SCAN+rVV10": {"on_each_member's_sign": {"agree": 2, "disagree": 0}, "on_each_pair's_order": {"agree": 1, "disagree": 0}, "mean_difference": -0.18, "mean_absolute_difference_as_percent_of_the_mean_size": 4.3, "mean_absolute_difference_in_changes_between_members_as_percent_of_their_mean_size": 0.0}, "RPBE against r²SCAN+rVV10": {"on_each_member's_sign": {"agree": 1, "disagree": 1}, "on_each_pair's_order": {"agree": 1, "disagree": 0}, "mean_difference": -3.54, "mean_absolute_difference_as_percent_of_the_mean_size": 84.7, "mean_absolute_difference_in_changes_between_members_as_percent_of_their_mean_size": 368.2}}}, {"quantity": "the energy of the whole removal from this site, in eV", "methods_and_checks": ["A model of a step in thermal atomic layer etching. Materials and reagents are varied systematically, so this pair needn't be a known or workable etch. Each value is the energy of its equation's right side less the left, so a large positive one is a very unfavourable step. What isn't in square brackets is a gas. Each gas is the one written molecule, though some would condense or form dimers, as those of Al and Ga do strongly. Plane-wave PAW DFT, with no zero-point terms. Learned potentials proposed the structures, r²SCAN+rVV10 converged them, and any other method is a single point on those. RPBE has no dispersion term, so can put a state that dispersion binds, as it does a large adsorbed molecule, far too high. This sort of step hasn't been checked against measurements on surfaces. With two or more ligands on the atom, one search alone can miss a far lower form. "], "members": [{"member": "1", "note": "[surface] + PMe₃ → [vacancy] + AlF₃(PMe₃). In r²SCAN+rVV10 the vacancy can heal by 0.9 eV.", "r²SCAN+rVV10": 2.6, "HSE06-D3(BJ)": 2.24, "rev-vdW-DF2": 2.02, "RPBE": 0.92, "ωB97M-V": 2.53}, {"member": "2", "note": "[surface] + 2 PMe₃ → [vacancy] + AlF₃(PMe₃)₂. In r²SCAN+rVV10 the vacancy can heal by 0.9 eV.", "r²SCAN+rVV10": 1.95, "HSE06-D3(BJ)": 1.61, "rev-vdW-DF2": 1.46, "RPBE": 0.63, "ωB97M-V": 1.94}], "agreement": {"margin": 0.03, "all methods but RPBE": {"on_each_member's_sign": {"agree": 2, "disagree": 0}, "on_each_pair's_order": {"agree": 1, "disagree": 0}}, "all methods": {"on_each_member's_sign": {"agree": 2, "disagree": 0}, "on_each_pair's_order": {"agree": 1, "disagree": 0}}, "HSE06-D3(BJ) against r²SCAN+rVV10": {"on_each_member's_sign": {"agree": 2, "disagree": 0}, "on_each_pair's_order": {"agree": 1, "disagree": 0}, "mean_difference": -0.35, "mean_absolute_difference_as_percent_of_the_mean_size": 15.4, "mean_absolute_difference_in_changes_between_members_as_percent_of_their_mean_size": 3.1}, "rev-vdW-DF2 against r²SCAN+rVV10": {"on_each_member's_sign": {"agree": 2, "disagree": 0}, "on_each_pair's_order": {"agree": 1, "disagree": 0}, "mean_difference": -0.535, "mean_absolute_difference_as_percent_of_the_mean_size": 23.5, "mean_absolute_difference_in_changes_between_members_as_percent_of_their_mean_size": 13.8}, "ωB97M-V against r²SCAN+rVV10": {"on_each_member's_sign": {"agree": 2, "disagree": 0}, "on_each_pair's_order": {"agree": 1, "disagree": 0}, "mean_difference": -0.04, "mean_absolute_difference_as_percent_of_the_mean_size": 1.8, "mean_absolute_difference_in_changes_between_members_as_percent_of_their_mean_size": 9.2}, "RPBE against r²SCAN+rVV10": {"on_each_member's_sign": {"agree": 2, "disagree": 0}, "on_each_pair's_order": {"agree": 1, "disagree": 0}, "mean_difference": -1.5, "mean_absolute_difference_as_percent_of_the_mean_size": 65.9, "mean_absolute_difference_in_changes_between_members_as_percent_of_their_mean_size": 55.4}}}, {"quantity": "the energy of the whole removal from the bulk crystal, in eV", "methods_and_checks": ["A model of a step in thermal atomic layer etching. Materials and reagents are varied systematically, so this pair needn't be a known or workable etch. Each value is the energy of its equation's right side less the left, so a large positive one is a very unfavourable step. What isn't in square brackets is a gas. Each gas is the one written molecule, though some would condense or form dimers, as those of Al and Ga do strongly. Plane-wave PAW DFT, with no zero-point terms. Learned potentials proposed the structures, r²SCAN+rVV10 converged them, and any other method is a single point on those. RPBE has no dispersion term, so can put a state that dispersion binds, as it does a large adsorbed molecule, far too high. This sort of step hasn't been checked against measurements on surfaces. With two or more ligands on the atom, one search alone can miss a far lower form. "], "members": [{"member": "1", "note": "[Al's share of the crystal] + PMe₃ → AlF₃(PMe₃).", "r²SCAN+rVV10": 1.75, "HSE06-D3(BJ)": 1.47, "rev-vdW-DF2": 1.33, "RPBE": 0.5, "ωB97M-V": 1.72}, {"member": "2", "note": "[Al's share of the crystal] + 2 PMe₃ → AlF₃(PMe₃)₂.", "r²SCAN+rVV10": 1.1, "HSE06-D3(BJ)": 0.84, "rev-vdW-DF2": 0.77, "RPBE": 0.21, "ωB97M-V": 1.14}], "agreement": {"margin": 0.03, "all methods but RPBE": {"on_each_member's_sign": {"agree": 2, "disagree": 0}, "on_each_pair's_order": {"agree": 1, "disagree": 0}}, "all methods": {"on_each_member's_sign": {"agree": 2, "disagree": 0}, "on_each_pair's_order": {"agree": 1, "disagree": 0}}, "HSE06-D3(BJ) against r²SCAN+rVV10": {"on_each_member's_sign": {"agree": 2, "disagree": 0}, "on_each_pair's_order": {"agree": 1, "disagree": 0}, "mean_difference": -0.27, "mean_absolute_difference_as_percent_of_the_mean_size": 18.9, "mean_absolute_difference_in_changes_between_members_as_percent_of_their_mean_size": 3.1}, "rev-vdW-DF2 against r²SCAN+rVV10": {"on_each_member's_sign": {"agree": 2, "disagree": 0}, "on_each_pair's_order": {"agree": 1, "disagree": 0}, "mean_difference": -0.375, "mean_absolute_difference_as_percent_of_the_mean_size": 26.3, "mean_absolute_difference_in_changes_between_members_as_percent_of_their_mean_size": 13.8}, "ωB97M-V against r²SCAN+rVV10": {"on_each_member's_sign": {"agree": 2, "disagree": 0}, "on_each_pair's_order": {"agree": 1, "disagree": 0}, "mean_difference": 0.005, "mean_absolute_difference_as_percent_of_the_mean_size": 2.5, "mean_absolute_difference_in_changes_between_members_as_percent_of_their_mean_size": 10.8}, "RPBE against r²SCAN+rVV10": {"on_each_member's_sign": {"agree": 2, "disagree": 0}, "on_each_pair's_order": {"agree": 1, "disagree": 0}, "mean_difference": -1.07, "mean_absolute_difference_as_percent_of_the_mean_size": 75.1, "mean_absolute_difference_in_changes_between_members_as_percent_of_their_mean_size": 55.4}}}]}